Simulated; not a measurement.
{"solid": "Ta3I7", "about": "A crystal that was tested as a rival to conductors in their atomic layer deposition. It may be unstable, or no solid at these temperatures. It was relaxed from a database's structure, with no shaking. No other forms were searched, so this needn't be the lowest or the usual one.", "method": "Plane-wave PAW DFT, with no Hubbard U or spin–orbit coupling. rev-vdW-DF2 made the structures, and the other functionals are single points on those. Each energy had a search for lower electronic states, and is extrapolated to no smearing. optB88-vdW is close kin to rev-vdW-DF2, so their agreement shows little, and RPBE has no dispersion, which leaves layered and molecular crystals strained or unbound. Every functional's thermal terms come from rev-vdW-DF2's harmonic phonons (by phonopy), at a fixed volume, with no electronic, magnetic or configurational entropy. Melting, sublimation and other changes of phase are ignored.", "lab_check": "This sort of solid hasn't been checked against measurements here.", "formation_in_eV_an_atom": {"from": "solid Ta and I₂ as an ideal gas at 1 bar", "static_energy": {"rev-vdW-DF2": -0.738, "r²SCAN+rVV10": -0.83, "optB88-vdW": -0.797, "RPBE": -0.455}, "agreement_on_that": "The methods agree on the sign, and range over 0.37 eV an atom, or 53% of their mean.", "enthalpy_at_298_K": {"rev-vdW-DF2": -0.724, "r²SCAN+rVV10": -0.816, "optB88-vdW": -0.783, "RPBE": -0.441}, "free_energy_at_200_°C": {"rev-vdW-DF2": -0.436, "r²SCAN+rVV10": -0.528, "optB88-vdW": -0.495, "RPBE": -0.153}, "free_energy_at_300_°C": {"rev-vdW-DF2": -0.377, "r²SCAN+rVV10": -0.469, "optB88-vdW": -0.436, "RPBE": -0.094}, "free_energy_at_400_°C": {"rev-vdW-DF2": -0.319, "r²SCAN+rVV10": -0.411, "optB88-vdW": -0.378, "RPBE": -0.037}}, "in_rev-vdW-DF2": {"space_group": "Cmce (64)", "volume_in_Å³_an_atom": 35.11, "shortest_distances_in_Å": {"I–Ta": 2.804, "Ta–Ta": 2.824}, "structure": {"cell": {"a_Å": 10.549, "b_Å": 10.549, "c_Å": 12.623, "alpha": 90.0, "beta": 90.0, "gamma": 88.404}, "fractional_positions": "Ta 0.8965 0.1035 0.9285; Ta 0.6035 0.3965 0.4285; Ta 0.3965 0.6035 0.5715; Ta 0.1035 0.8965 0.0715; Ta 0.8431 0.9505 0.1059; Ta 0.6569 0.5495 0.6059; Ta 0.5495 0.6569 0.3941; Ta 0.9505 0.8431 0.8941; Ta 0.1569 0.0495 0.8941; Ta 0.3431 0.4505 0.3941; Ta 0.4505 0.3431 0.6059; Ta 0.0495 0.1569 0.1059; I 0.6097 0.8903 0.2500; I 0.8903 0.6097 0.7500; I 0.3903 0.1097 0.7500; I 0.1097 0.3903 0.2500; I 0.6489 0.1043 0.0148; I 0.8511 0.3957 0.5148; I 0.3957 0.8511 0.4852; I 0.1043 0.6489 0.9852; I 0.3511 0.8957 0.9852; I 0.1489 0.6043 0.4852; I 0.6043 0.1489 0.5148; I 0.8957 0.3511 0.0148; I 0.2585 0.2585 0.0000; I 0.2415 0.2415 0.5000; I 0.7415 0.7415 0.0000; I 0.7585 0.7585 0.5000; I 0.8666 0.1334 0.2670; I 0.6334 0.3666 0.7670; I 0.3666 0.6334 0.2330; I 0.1334 0.8666 0.7330; I 0.7199 0.5259 0.2601; I 0.7801 0.9741 0.7601; I 0.9741 0.7801 0.2399; I 0.5259 0.7199 0.7399; I 0.2801 0.4741 0.7399; I 0.2199 0.0259 0.2399; I 0.0259 0.2199 0.7601; I 0.4741 0.2801 0.2601"}, "phonons": {"atoms_in_the_supercell": 40, "highest_in_cm⁻¹_with_no_LO–TO_splitting": 197, "zero_point_energy_in_eV_an_atom": 0.02, "entropy_at_298_K_in_J/K_a_mole_of_formula_units": 447.2}}, "Kohn–Sham_gap_in_eV_on_the_k-mesh,_which_can_miss_the_band_edges_or_a_crossing": {"rev-vdW-DF2": 0.86, "r²SCAN+rVV10": 0.89, "optB88-vdW": 0.85, "RPBE": 0.87}, "run_times": ["rev-vdW-DF2 relaxation of a crystal (40 atoms): 37 s on 16 vCPUs (AMD EPYC).", "rev-vdW-DF2 single point, with a search for lower electronic states (40 atoms): 87 s on 16 vCPUs (AMD EPYC).", "r²SCAN+rVV10 single point, with a search for lower electronic states (40 atoms): 186 s on 16 vCPUs (AMD EPYC).", "optB88-vdW single point, with a search for lower electronic states (40 atoms): 124 s on 16 vCPUs (AMD EPYC).", "RPBE single point, with a search for lower electronic states (40 atoms): 66 s on 16 vCPUs (AMD EPYC).", "rev-vdW-DF2 forces for phonopy's finite displacements, in the DFT code (40 atoms): 256 s on 16 vCPUs (AMD EPYC)."]}